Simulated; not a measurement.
{"film": "amorphous Ga–Zn oxide (Ga:Zn = 5:1)", "defect": "one added Cl", "series": "Added Cl atoms in amorphous Ga–Zn oxide (Ga:Zn = 5:1), from site to site", "method": "Plane-wave PAW DFT in our DFT code, at the one k-point (¼, ¼, ¼) and at the film's own fixed lattice. r²SCAN found the structures, with the middle of a smooth cutoff at 330 eV in the searches and then at 540 eV. HSE06, DD-PBE0 and HISS are single points at those structures, at 510 eV. DD-PBE0 has 1/ε∞ = 0.309 of exact exchange, by the film's calculated ε∞, and HISS is a double range-separated hybrid. An even number of electrons was relaxed without spin, and then tested for a lower magnetic state in r²SCAN, but not in the hybrids. \"HSE06, relaxed\" is no single point, but has each structure converged again in HSE06. At each charge DFT relaxed starting structures about the site. Where a first round of those gave a form of the wanted sort, with an even number of electrons, a learned potential proposed more. The lowest form of that sort was taken, which needn't be the lowest in the cell. Where hops were searched, it then settled, step by step, into any lower minimum that it reaches with its charge kept, either over less than 0.2 eV or, if that minimum is no hop away, by a way no higher than its lowest hop. The film wasn't annealed about it. Only the ion Cl⁻ was searched, between the film's atoms or in the place of an O that it pushes out. The first starts lay within about 3.5 Å of the chosen O, and were followed wherever they relaxed to. A hop moves the defect by over 1.5 Å, or changes which anions are bonded to each other. It keeps its charge all the way, and in r²SCAN has a barrier back of at least 0.15 eV. Ways on which the charge leaves for a band weren't aimed at, and don't count. A move of under 2.5 Å counts only if the ion both loses a metal and gains one. Changing places with an O was hardly searched. A hop may only cross the void that it's in, and leaving that can take several times as much, so the lowest doesn't show how mobile it is. A hop's barrier is r²SCAN's highest saddle over the start, with no zero-point energy or correction for images. Where it has several, those within 0.1 eV of that one were tested too, and some lower ones, as where its prefactor is large. Its rate adds the waiting time over any of them that lengthens the wait by a quarter or more in some method. An untested one may still be the slowest. A rate is along that one way, and counts no time in any minimum but the start. A hop's end may fall further. A single hop may be undone, so these aren't the activation energies of diffusion. Climbing-image nudged elastic bands (NEBs) ran towards the likeliest neighbouring minima. A saddle was sought at each hump, and any that converged was relaxed down both sides, until saddles, or NEBs with no hump, joined the two ends, or a few rounds had run. The lowest hops found are given, with each sort of end in turn. Rates are from harmonic transition-state theory with quantum modes and no thermal expansion, times Skodje and Truhlar's tunnelling factor for a parabolic barrier. A prefactor is one saddle's rate divided by exp(−barrier/kT), so it includes the zero-point energy, which the barrier leaves out. Every method's rate has r²SCAN's prefactor, in which any other mode within 15 cm⁻¹ of zero counts as 15. The modes are the whole cell's, at the lower cutoff. Structures and charges are r²SCAN's. A way that was still unjoined after a few rounds of NEBs was dropped, unless those put it under every joined hop, in which case more were run. In, Ga and Zn count as bonded to O, F or N within 2.65, 2.35 and 2.5 Å, and to Cl within 0.35 more. Two anions are bonded within 2.1 Å, or 2.3 with Cl. A metal's count of O leaves out an added O₂. Its bond to O is broken or made if it passes that length by 0.15 Å on both sides.", "film's_making": "The film is modelled by 8 cubic, periodic and stoichiometric cells of 174 atoms, with no surface and no hydrogen of their own. A learned potential cooled each from a melt, at 10 K/ps from 1,900 to 700 K, at no pressure. r²SCAN relaxed the cells to zero pressure, though a cube keeps a shear stress of about 1 GPa, and aged them: it put a vacancy (neutral, and +2) or a proton at each O, or a hydride beside each metal atom, relaxed, undid that and relaxed again, and kept any form that was over 0.04 eV lower with no O–O or metal–metal bond. A wider search can still find lower ones. A sputtered or ALD film isn't made so, and its structure may differ.", "known_errors": "At 14 sites of seven such defects in two compositions, r²SCAN's search was repeated with about twice the starts and paths. Two, of F and Cl in an O's place, found lower starts and hadn't ended. Of the others' 14 lowest barriers, eight stayed within 0.05 eV, and six fell, by 3 to 23%, so a lower hop is often missed. Converged again in cells four times as large, in r²SCAN at the lower cutoff, 13 barriers moved by 0.06 eV (root mean square; 4% of their mean), and one of them by about 20%. Another, which moves 26 atoms, didn't converge there. At the same structures, 94 r²SCAN barriers, none of them O₂'s, differed in VASP by 0.05 eV (root mean square; 4% of their mean), and the oxide ion's by 9%. Against the RPA at the same structures, 131 barriers of F, Cl, N₂ and the oxide ion differed by 8% in r²SCAN, 4% in HSE06, 5% in DD-PBE0 and 14% in HISS (root mean squares, over their mean of 1.3 eV). These defects' prefactors weren't tested, and nor was the harmonic approximation.", "lab_check": "We know of no measured barrier or rate that is surely this defect's, so these values are unchecked.", "cell": {"atoms": "Ga60 Zn12 O102", "side_Å": 12.77, "film's_density_g/cm³": 5.2}, "site": "cell 1, site 151, an O that was chosen at random, apart from its cell's others", "charges": [{"charge": "−1", "start": {"it_is": "a chloride ion", "its_anions": [{"atom": "Cl", "its_metals_(and_how_many_O_each_has)": "Ga at 2.28 Å (4 O), Ga at 2.60 Å (4 O)", "Bader_charge_e": -0.65}]}, "search": "21 relaxations at neighbouring places, 26 NEBs and 18 saddles, some of which may be the same", "hops": [{"hop": "Cl moves to another place", "its_move_Å": 3.26, "its_metals": {"kept": "none", "lost": "Ga2", "gained": "Ga2"}, "saddles_on_the_way": 1, "film's_change": {"furthest_move": "Cl by 3.26 Å", "move_over_0.5_Å": "1 Cl and 1 O", "bonds_broken": "1 Ga–O"}, "saddle": {"its_unstable_mode_moves_most": "Cl", "its_anions": [{"atom": "Cl", "its_metals_(and_how_many_O_each_has)": "Ga at 2.52 Å (4 O)", "Bader_charge_e": -0.73}], "atoms_within_3.5_Å_of_the_moving_Cl_xyz": "Cl 0.00 0.00 0.00; Ga -0.93 -1.97 1.27; O -1.58 -2.32 -0.49; O 1.13 2.30 1.50; O -0.67 -0.99 2.85; Ga 2.40 0.98 1.75; O -2.03 1.29 2.00; Ga -0.63 2.47 1.95; O 0.65 -2.93 1.15; O 1.24 -2.15 -2.07; O 1.96 -0.58 2.58; O -1.86 -0.30 -2.71; Ga -2.74 -1.19 -1.41; O 3.08 1.32 -0.01; Ga -0.35 -3.02 -1.69", "imaginary_wavenumber_cm⁻¹": 39}, "end": {"it_is": "a chloride ion", "its_anions": [{"atom": "Cl", "its_metals_(and_how_many_O_each_has)": "Ga at 2.50 Å (4 O), Ga at 2.64 Å (4 O)", "Bader_charge_e": -0.7}]}, "end_over_the_start_eV": {"r²SCAN": 1.25, "HSE06": 1.26, "DD-PBE0": 1.28, "HISS": 1.35, "HSE06, relaxed": 1.26}, "barrier_eV": {"r²SCAN": 1.58, "HSE06": 1.64, "DD-PBE0": 1.68, "HISS": 1.76, "HSE06, relaxed": 1.64}, "barrier's_range_across_methods": {"eV": 0.19, "percent_of_their_mean": 11}, "zero-point_change_eV": -0.03, "rates": {"100 °C": {"prefactor_THz": 22.0, "log10_of_the_rate_per_second": {"r²SCAN": -7.9, "HSE06": -8.8, "DD-PBE0": -9.4, "HISS": -10.5, "HSE06, relaxed": -8.8}, "range_in_decades": 2.5}, "250 °C": {"prefactor_THz": 20.0, "log10_of_the_rate_per_second": {"r²SCAN": -1.9, "HSE06": -2.5, "DD-PBE0": -2.9, "HISS": -3.7, "HSE06, relaxed": -2.5}, "range_in_decades": 1.8}, "400 °C": {"prefactor_THz": 20.0, "log10_of_the_rate_per_second": {"r²SCAN": 1.5, "HSE06": 1.0, "DD-PBE0": 0.7, "HISS": 0.1, "HSE06, relaxed": 1.0}, "range_in_decades": 1.4}}}, {"hop": "Cl moves to another place", "its_move_Å": 2.91, "its_metals": {"kept": "Ga", "lost": "Ga", "gained": "Ga"}, "saddles_on_the_way": 3, "film's_change": {"furthest_move": "Cl by 2.91 Å", "move_over_0.5_Å": "1 Cl, 7 O, 3 Ga and 2 Zn", "bonds_broken": "5 Ga–O and 2 Zn–O", "bonds_made": "3 Ga–O and 2 Zn–O"}, "saddle": {"its_unstable_mode_moves_most": "Cl", "its_anions": [{"atom": "Cl", "its_metals_(and_how_many_O_each_has)": "Ga at 2.17 Å (4 O)", "Bader_charge_e": -0.64}], "atoms_within_3.5_Å_of_the_moving_Cl_xyz": "Cl 0.00 0.00 0.00; Ga 0.60 2.07 -0.30; O -1.13 -2.37 -0.38; O 1.02 -0.18 2.71; O 0.07 2.06 -2.18; Ga -2.09 -1.81 1.24; O 1.77 2.17 1.29; O -0.77 2.99 0.50; Ga -2.01 2.05 1.32; O -1.56 -0.59 -2.74; O -3.21 -0.77 -0.14; Ga -2.43 -1.68 -1.54; Ga -1.46 1.28 -2.76; O 1.24 -2.26 -2.28; Ga 0.24 -3.27 -1.16; Ga 2.49 0.79 2.29", "imaginary_wavenumber_cm⁻¹": 91}, "end": {"it_is": "a chloride ion", "its_anions": [{"atom": "Cl", "its_metals_(and_how_many_O_each_has)": "Ga at 2.26 Å (3 O), Ga at 2.34 Å (4 O)", "Bader_charge_e": -0.6}]}, "end_over_the_start_eV": {"r²SCAN": 2.24, "HSE06": 2.19, "DD-PBE0": 2.1, "HISS": 1.98, "HSE06, relaxed": 2.19}, "barrier_eV": {"r²SCAN": 2.76, "HSE06": 2.78, "DD-PBE0": 2.71, "HISS": 2.63, "HSE06, relaxed": 2.78}, "barrier's_range_across_methods": {"eV": 0.15, "percent_of_their_mean": 6}, "zero-point_change_eV": 0.09, "rates": {"100 °C": {"prefactor_THz": 0.54, "log10_of_the_rate_per_second": {"r²SCAN": -25.6, "HSE06": -25.8, "DD-PBE0": -24.9, "HISS": -23.8, "HSE06, relaxed": -25.7}, "range_in_decades": 2.1}, "250 °C": {"prefactor_THz": 0.96, "log10_of_the_rate_per_second": {"r²SCAN": -14.6, "HSE06": -14.8, "DD-PBE0": -14.1, "HISS": -13.3, "HSE06, relaxed": -14.8}, "range_in_decades": 1.5}, "400 °C": {"prefactor_THz": 1.2, "log10_of_the_rate_per_second": {"r²SCAN": -8.6, "HSE06": -8.7, "DD-PBE0": -8.2, "HISS": -7.6, "HSE06, relaxed": -8.7}, "range_in_decades": 1.1}}, "notes": ["Much of the cell rearranges on the way, so its barrier and prefactor may depend strongly on the cell's size."]}], "barriers_of_the_other_hops_that_were_found,_in_r²SCAN_at_the_lower_cutoff_eV": [3.04, 3.23]}], "note_on_the_runs": "A run of rough relaxations has up to four, with the time of all and the steps of the longest.", "run_times": ["rough r²SCAN relaxations of a search, in our DFT code, 6 runs (175 atoms): 188 to 837 s each on 4 vCPUs (AMD EPYC, AMD EPYC 9755, Intel Xeon).", "rough r²SCAN bands, with their saddles and descents, in our DFT code, 26 runs (175 atoms): 302 to 4,630 s each on 4 vCPUs (AMD EPYC, AMD EPYC 9755, Intel Xeon).", "r²SCAN saddle search and single point, in our DFT code, 2 runs (175 atoms): 312 to 338 s each on 8 vCPUs (AMD EPYC 9755).", "single points in HSE06, DD-PBE0, HISS, with the search for lower states, in our DFT code, 4 runs (175 atoms): 45 to 51 s each on one H100.", "HSE06 saddle search and single point, in our DFT code, 2 runs (175 atoms): 26 to 31 s each on one H100.", "r²SCAN relaxation and single point, in our DFT code, 2 runs (175 atoms): 224 to 231 s each on 8 vCPUs (AMD EPYC 9755).", "HSE06 relaxation and single point, in our DFT code, 2 runs (175 atoms): 21 to 29 s each on one H100.", "the whole cell's rough r²SCAN force constants, by finite differences, in our DFT code, 3 runs (175 atoms): 186 to 201 s each on one H100."]}